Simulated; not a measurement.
{"property": "local vibrational modes of a defect", "host": "wurtzite GaN", "formula": "GaN", "defect": "Ge on a site of Ga paired with an interstitial N", "symbol": "Ge_Ga–N_i", "charge": "+1", "space_group_of_the_host": "P6_3mc", "series": ["Local modes of an interstitial N paired with another defect, in wurtzite GaN", "Local modes of Ge_Ga–N_i in wurtzite GaN, by charge", "Local modes of Ge_Ga–N_i(+1) across hosts"], "method": "Every value is calculated by DFT, and not measured, in the plane-wave PAW program VASP 6.6.1, and is in the meta-GGA r²SCAN unless it's under another method's name. The cell has 72 sites, on the lattice of r²SCAN in our DFT code, with one mean-value k-point, a cutoff of 500 eV and the PAW files Ga_d_GW, Ge_d and N_GW_new. Its charge has a uniform background, and its forces no correction for that. Each run began with a rough one in PBEsol, from neutral atoms, whose mismatch in charge can set off a BRMIX warning there. The form and spin that it starts from were the lowest at this charge in HSE06, in a search of many sites, shapes and spins in our DFT code, on an earlier build, in which this charge is stable for some Fermi levels. That leaves out states whose carrier spreads into the host's bands. Such a search misses a lower form in about 4% of cases. r²SCAN relaxed that start, and moved the light atom (N#1) by ±0.02 Å along three axes. The other force constants began as the perfect supercell's in r²SCAN, with guessed springs for new bonds. Those that a local mode needs were then calculated, by further moves along it, until at least 95% of it lay along calculated moves. That analysis is by our own code. To compare methods, the screened hybrid HSE06 and the GGAs PBEsol and RPBE were each set to relax the defect in that cell, and to move it there along the highest of those modes, up to three (only the highest of a degenerate set), allowing for a small change in their shape. All keep that one lattice. Each method's own would change its values. There is no dispersion term, spin–orbit coupling, temperature or zero-point expansion of the lattice.", "lab_check": "For modes of heavier atoms, r²SCAN passed a check against 45 measured lines in semiconductors, with none in an oxide. It found no mode for one. Its harmonic values of the rest were 2.0% off on average and 9% at worst, and its changes between defects in one host were 8% off, with the right sign in 269 of the 270 that were over 3%. HSE06 was about 2% off, and PBEsol and RPBE 3 to 4% too low. Over both H and heavier atoms, 45 isotope shifts were 4.6% off. Most of the measured lines were read in abstracts, reviews and tables, and no mode in a gap of the host's bands was among them.", "known_error": "In 95 defects in oxides, nitrides and other crystals with wide gaps, a cell of about twice this size changed local modes by 0.5% on average and 2.6% at most, but for one that relaxed otherwise. A 2×2×2 k-mesh changed those of about 120 defects by 0.2% on average and 3% at most. Harder PAW files at 950 eV changed 115 defects' modes by 0.5% on average and 7% at most. Moving every atom changed three defects' by at most 0.2%. A mode near a band's edge can count as local in one cell and not in another, and one can be missed if it's weakly localised, above all in a gap, or if it lies mostly on a displaced neighbour. Under 1,000 cm⁻¹ HSE06's values, which come from its forces, are now and then rough. ", "definitions": "A local mode here lies outside the perfect crystal's phonon bands (over 1% above their top, or in a gap and 2.5% clear of them), and has at least 30% of its kinetic energy on the light atoms and their neighbours. The defect's other atoms may have modes of their own, which are given apart, and only where they were calculated and lie over 2% above the bands. The point group is that of the atoms within about 3 Å of the defect, to 0.05 Å. Modes that it makes degenerate are given as one, at their mean, since the cell's shape and its k-points can split them, and can lower the point group too. Wavenumbers are harmonic unless they're called anharmonic, and are for each element's commonest isotope. Whether a mode shows in infrared absorption or Raman scattering isn't calculated. A light atom's force constants and own wavenumbers are with every other atom held, along its three principal axes, and aren't lines of a spectrum. Its quartiles are those of the wavenumbers among which its kinetic energy along that axis is shared once all atoms move. Inside the host's bands these are rough, since they rest mostly on the perfect crystal's force constants, and are no sharp lines. A small v is a vacancy.", "structure_in_r²SCAN": {"shape": "One Ge lies on a 4-fold site of Ga, with 4 N at 1.81 to 1.88 Å. One N lies 0.68 Å from a 4-fold site of N, with 1 N at 1.34 Å, 1 Ge at 1.81 Å and 1 Ga at 1.91 Å. Those two atoms are 1.81 Å apart. Of the host's other atoms, these have drawn apart: Ga–N from 1.95 to 2.64 Å.", "point_group": "C1, but within 0.15 Å of Cs", "atoms_Å": {"N#1": "0.000 0.000 0.000", "N#2": "-0.864 0.587 0.837", "Ge#3": "-0.293 0.293 -1.760", "Ga#4": "1.383 -0.781 1.058"}, "largest_force_left_eV/Å": 0.01}, "electrons_in_r²SCAN": {"net_spin_μB": 1, "moments_in_the_atoms'_spheres_μB": {"N#1": 0.23, "N#2": 0.38}, "least_gap_within_one_spin_at_the_k_point_eV": 0.79, "energies_of_other_net_spins_above_it_unrelaxed_eV": {"3 μB": 2.67}}, "top_of_the_host's_phonon_bands_in_r²SCAN": "742 cm⁻¹, from the force constants of a perfect cell of 156 sites. Those lack the long-range field of the longest longitudinal optical waves, which may lie higher, or in a gap. Without that field a gap among the optical bands can also close, and a mode in it then isn't listed.", "local_modes": [{"r²SCAN_wavenumber_cm⁻¹": 1272, "degeneracy": 1, "lies": "71% above the host's phonon bands", "motion": "It mainly stretches N#2–N#1.", "shares_of_its_kinetic_energy": {"N#1": 0.51, "N#2": 0.49}, "moves_for_a_longest_of_1": {"N#1": "0.64 -0.43 -0.64", "N#2": "-0.61 0.46 0.62"}, "changes_of_bonds_with_those_moves": {"N#1–N#2": 1.98, "N#1–Ge#3": -0.45, "N#1–Ga#4": -0.29}, "direction_of_N#1's_move": "50° from the c axis", "isotopes_in_r²SCAN": [{"change": "¹⁵N in place of ¹⁴N at N#1", "wavenumber_cm⁻¹": 1251, "shift_cm⁻¹": -21.5}, {"change": "¹⁵N in place of ¹⁴N at N#2", "wavenumber_cm⁻¹": 1251, "shift_cm⁻¹": -20.8}], "by_method_cm⁻¹": {"r²SCAN": 1272, "HSE06": 1338, "PBEsol": 1280, "RPBE": 1268}, "methods'_range_as_%_of_their_mean": 5.4}, {"r²SCAN_wavenumber_cm⁻¹": 818, "degeneracy": 1, "lies": "10% above the host's phonon bands", "motion": "N#1 moves to and fro between Ge#3 and Ga#4, lengthening one distance as it shortens the other: an asymmetric stretch.", "shares_of_its_kinetic_energy": {"N#1": 0.8, "N#2": 0.05, "Ge#3": 0.04}, "moves_for_a_longest_of_1": {"N#1": "0.46 -0.39 0.80", "N#2": "0.07 0.24 -0.03", "Ge#3": "-0.02 0.02 -0.09", "Ga#4": "-0.04 0.02 -0.05"}, "changes_of_bonds_with_those_moves": {"N#1–Ge#3": 1.01, "N#1–Ga#4": -1.0}, "direction_of_N#1's_move": "37° from the c axis", "isotopes_in_r²SCAN": [{"change": "¹⁵N in place of ¹⁴N at N#1", "wavenumber_cm⁻¹": 797, "shift_cm⁻¹": -21.0}], "by_method_cm⁻¹": {"r²SCAN": 818, "HSE06": 815, "PBEsol": 794, "RPBE": 797}, "methods'_range_as_%_of_their_mean": 2.9}, {"r²SCAN_wavenumber_cm⁻¹": 773, "degeneracy": 1, "lies": "4% above the host's phonon bands, but so near them that the longest longitudinal optical waves, which the cell lacks, may reach it", "motion": "It's mostly a motion of other atoms, with under a tenth of its kinetic energy on N#1.", "shares_of_its_kinetic_energy": {"N#2": 0.76, "N#1": 0.04}, "moves_for_a_longest_of_1": {"N#1": "-0.13 0.08 -0.16", "N#2": "0.50 0.86 -0.12"}, "changes_of_bonds_with_those_moves": {"N#1–Ge#3": -0.22, "N#1–Ga#4": 0.23}, "isotopes_in_r²SCAN": [{"change": "¹⁵N in place of ¹⁴N at N#1", "wavenumber_cm⁻¹": 771, "shift_cm⁻¹": -1.7}, {"change": "¹⁵N in place of ¹⁴N at N#2", "wavenumber_cm⁻¹": 754, "shift_cm⁻¹": -19.3}], "by_method_cm⁻¹": {"r²SCAN": 773, "HSE06": 769, "PBEsol": 748, "RPBE": 752}, "methods'_range_as_%_of_their_mean": 3.3}, {"r²SCAN_wavenumber_cm⁻¹": 459, "degeneracy": 1, "lies": "in the gap between the host's phonon bands, from 342 to 538 cm⁻¹", "shares_of_its_kinetic_energy": {"N#1": 0.35, "N#2": 0.34, "Ge#3": 0.08, "Ga#4": 0.05}, "moves_for_a_longest_of_1": {"N#1": "-0.70 0.49 0.52", "N#2": "-0.66 0.42 0.60", "Ge#3": "0.04 -0.03 -0.21", "Ga#4": "0.14 -0.07 0.05"}, "changes_of_bonds_with_those_moves": {"N#1–Ge#3": 0.5, "N#1–Ga#4": 0.58}, "direction_of_N#1's_move": "59° from the c axis", "isotopes_in_r²SCAN": [{"change": "¹⁵N in place of ¹⁴N at N#1", "wavenumber_cm⁻¹": 453, "shift_cm⁻¹": -5.6}, {"change": "¹⁵N in place of ¹⁴N at N#2", "wavenumber_cm⁻¹": 453, "shift_cm⁻¹": -5.4}]}], "light_atoms_in_r²SCAN": [{"atom": "N#1", "neighbours_Å": {"N#2": 1.339, "Ge#3": 1.808, "Ga#4": 1.909}, "principal_axes": [{"axis": "0.62 -0.41 -0.67", "force_constant_eV/Å²": 47.0, "own_wavenumber_cm⁻¹": 956, "quartiles_cm⁻¹": [460, 1270, 1270]}, {"axis": "0.52 -0.43 0.74", "force_constant_eV/Å²": 30.5, "own_wavenumber_cm⁻¹": 770, "quartiles_cm⁻¹": [820, 820, 820]}, {"axis": "0.59 0.81 0.05", "force_constant_eV/Å²": 3.72, "own_wavenumber_cm⁻¹": 269, "quartiles_cm⁻¹": [220, 260, 290]}]}], "bonds_by_method_Å": {"N#1–N#2": {"r²SCAN": 1.339, "HSE06": 1.329, "PBEsol": 1.336, "RPBE": 1.342}}, "host_crystal": {"primitive_cell_Å": ["3.1839 0.0000 0.0000", "-1.5920 2.7574 0.0000", "0.0000 0.0000 5.1846"], "supercell_matrices": {"72 sites": [[-2, 1, 1], [2, -1, 1], [3, 3, 1]]}}, "run_times": ["r²SCAN relaxation, force constants and local modes, in VASP, in the small cell (73 atoms): 5,224 s on 16 vCPUs (Intel Xeon).", "HSE06 relaxation and displacements, in VASP, in the small cell (73 atoms): 7,304 s on 32 vCPUs (Intel Xeon).", "PBEsol relaxation and displacements, in VASP, in the small cell (73 atoms): 807 s on 16 vCPUs (Intel Xeon).", "RPBE relaxation and displacements, in VASP, in the small cell (73 atoms): 1,932 s on 16 vCPUs (AMD EPYC).", "r²SCAN single point at another spin, in VASP, in the small cell (73 atoms): 243 s on 16 vCPUs (AMD EPYC)."]}